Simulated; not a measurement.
{"formula": "FrCuCm2S4", "space_group": "Cmcm", "property": "Bader charges", "method": {"name": "r²SCAN+rVV10, with Bader's analysis of the density", "program": "our DFT code", "known_error": "In our tests on over 100 crystals, our DFT code's and VASP's mean charges of an element differed by 0.01 e in the median, and by about 0.3 e at most, in perchlorates, where our DFT code's match a calculation with all the electrons."}, "notes": ["Sites are numbered by element in the order of the structure's list, and are given only where an element's atoms differ by 0.05 e or more.", "A Bader charge is not an oxidation state: in a salt it's usually smaller, and in an alloy it also counts how the atoms share the space.", "Our own script averages the atoms' charges, and gives any maximum of the density on a bond between two like atoms of a non-metal or metalloid to those atoms.", "The values leave out spin–orbit coupling.", "The remaining notes are on the crystal's structure and ground state.", "Nearly all the compounds of Cm and Fr from which the hull is built are copies of like elements' compounds, so a missing competing phase is likelier than usual.", "The gap in r²SCAN+rVV10 is typically 20 to 30% too narrow, by our tests.", "r²SCAN+rVV10 can choose the wrong magnetic order, or give one to a crystal that really has none."], "structure": {"cell": {"a": 4.054, "b": 14.336, "c": 13.963}, "sites": [["Fr", "4c", 0, 0.1031, 0.25], ["Cu", "4c", 0, 0.8295, 0.25], ["Cm", "8f", 0, 0.3661, 0.0595], ["S", "4a", 0, 0, 0], ["S", "4c", 0, 0.4124, 0.25], ["S", "8f", 0, 0.2555, 0.6072]], "relaxed_in": "r²SCAN+rVV10", "starting_structure": "a guess, made by putting other elements into another crystal's structure, with its cell estimated from like compounds, by learned potentials and a fit to DFT's volumes"}, "values": {"mean_charges_e": {"Fr": 0.79, "Cu": 0.47, "Cm": 1.83, "S": -1.23}, "charges_of_unlike_sites_e": {"S1": -1.34, "S2": -1.15, "S3": -1.22}, "mean_basin_volumes_Å3": {"Fr": 36.2, "Cu": 13.5, "Cm": 20.0, "S": 28.3}}, "ground_state": {"method": "r²SCAN+rVV10", "program": "our DFT code", "energy_above_hull_meV_per_atom": 0, "magnetic_order": "antiferromagnetic"}, "run_times": {"this_property": ["Our DFT code, r²SCAN+rVV10 single point with Bader charges (16 atoms, 96 k-points, spin-polarised): 2.2 min on 16 vCPUs (Intel Xeon)."]}}